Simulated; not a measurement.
{"material": "P6₃mc MgTe(11-20) on C2/m AlNbO₄(20-1)", "family": "junctions of semiconductors and insulators", "design": {"substrate": "AlNbO4", "film": "MgTe", "fit": 1}, "method": "One abrupt interface between two stoichiometric slabs in vacuum, at 0 K, with the film strained to the substrate. Indices are on the axes of each space group's standard setting. Each crystal was relaxed beforehand in r²SCAN+rVV10 in VASP. The learned potential PET-MAD ranked its faces and endings, and with D3 chose the arrangement, and but for magnetic metals and some other magnets set the film's thinning and inner displacements and each slab's far face, which DFT holds as they are. r²SCAN+rVV10 in our DFT code (PAW, 480 eV, dipole correction) relaxed up to 6 Å on each side of the interface, and the same atoms of each slab alone, for up to three pairs of endings. The values are those of the pair with the highest work of separation less the cost of its two cuts, which is the potential's less what the bare slabs gain in DFT. Band edges are those of the unstrained bulk crystals in HSE06, plus any spin–orbit shift from r²SCAN in VASP, lined up by the atoms' potentials in each slab's middle, and followed to the interface along any field there.", "check_against_measurements": {"summary": "The valence offsets were compared with published measurements on 103 pairs, whatever face was measured, and the conduction offsets on 40, many of them derived from measured gaps. They were 0.91 and 0.93 eV off (root mean square). Half of the valence offsets were within 0.38 eV, but 19 missed by over 1 eV, and the worst by 3.9 eV. Sorted afterwards, those with a face that is said to be made neutral by a partly filled plane, or with a warning of a field, did no better than predicting no change, and those with a gap of over 6 eV were about 1.2 eV off. The work and the dipole are unchecked. About a fifth of the library was added after this comparison: most of its magnets, ordered alloys and semimetals, every crystal of over 24 atoms, and those with Pr, Nd or a noble gas.", "properties": {"valence offset": {"bar": "missed, with a mean error in a change of 0.92 eV, against a bar of 0.35 and 1.76 for predicting no change", "least_change_taken_as_resolved": "0.95 eV"}, "conduction offset": {"bar": "missed, with a mean error in a change of 0.70 eV, against a bar of 0.35 and 1.42 for predicting no change", "least_change_taken_as_resolved": "0.95 eV"}}}, "known_limit": "Our DFT code often warns that a k-mesh, which is shifted off Γ, lacks the crystal's symmetry. For 107 bulk crystals with that warning, the HSE06 gaps were within 0.1 eV of VASP's. Its effect on the slabs is untested.", "warnings": ["Nothing tests how far the two crystals would react in time, or whether this interface could be grown. Other faces, endings or oxygen contents can give very different values."], "caution": "Some of these results are doubtful; see the notes after them.", "substrate": {"formula": "AlNbO4", "space_group": "C2/m", "lattice_lengths_A": [12.107, 3.755, 6.469], "face": "(20-1)", "cells_in_the_ending": 1, "outer_planes_before_relaxing": "O, Nb at 0.6 Å, O₂ at 1.7 Å, AlO at 2.4 Å (the cut goes through a plane of Nb₂O, and leaves it partly filled, with Nb)", "on_the_relaxed_bare_face": "each element's outermost atom lies at a depth of 0.0 Å for O, 0.7 Å for Nb and 2.8 Å for Al", "hse06_gap_eV": 5.12, "r2scan_rvv10_gap_without_spin_orbit_coupling_eV": 4.04, "spin_orbit_coupling_included": true, "bare_ionisation_energy_eV": 7.09, "bare_electron_affinity_eV": 1.97}, "film": {"formula": "MgTe", "space_group": "P6_3mc", "lattice_lengths_A": [4.554, 4.554, 7.436], "face": "(11-20)", "cells_in_the_ending": 1, "outer_planes_before_relaxing": "Mg₂Te₂, Mg₂Te₂ at 2.3 Å", "on_the_relaxed_bare_face": "each element's outermost atom lies at a depth of 0.0 Å for Te and 0.7 Å for Mg", "note": "The lattice lengths are the unstrained crystal's, and the bare levels the strained film's.", "hse06_gap_eV": 3.11, "r2scan_rvv10_gap_without_spin_orbit_coupling_eV": 3.15, "spin_orbit_coupling_included": true, "bare_ionisation_energy_eV": 6.09, "bare_electron_affinity_eV": 2.98}, "fit": "2 cells of MgTe(11-20) on 4 of AlNbO₄(20-1), with [1-100] along [010], in 110.9 Å² and 256 atoms; the film is strained by −0.7% and −4.8% in the plane and +3.1% along its normal", "values": {"valence_offset_eV": 1.67, "conduction_offset_eV": -0.33, "work_of_separation_J_per_m2": 0.35, "shortest_distance_across_A": 2.0, "interface_dipole_eV": 0.67, "alignment": "straddling (type I), with the lower conduction edge in MgTe and the higher valence edge in MgTe"}, "standard_errors": {}, "definitions": {"valence_offset_eV": "The film's valence edge less the substrate's.", "conduction_offset_eV": "The film's conduction edge less the substrate's.", "work_of_separation_J_per_m2": "The energy to part the interface into two relaxed slabs, with the film still strained.", "shortest_distance_across_A": "The shortest distance between an atom of the substrate and one of the film.", "interface_dipole_eV": "How far joining raises the film's levels against the substrate's, from where a common vacuum level puts them."}, "search": ["the learned potential PET-MAD, with D3's dispersion, relaxed 32 placings, and has a work of separation of 0.32 J/m² for this one", "AlNbO₄ ends, before relaxing and in one cell of its face, in O, Nb at 0.6 Å, O₂ at 1.7 Å, AlO at 2.4 Å (the cut goes through a plane of Nb₂O, and leaves it partly filled, with Nb)", "MgTe ends, before relaxing and in one cell of its face, in Mg₂Te₂, Mg₂Te₂ at 2.3 Å"], "other_endings": [], "bonding": "shortest distance across 2.00 Å (Mg–O, the film's atom first); contacts within 1.17 times their covalent radii and 0.7 Å of both atoms' shortest: Mg–O 1.8 per nm² at 2.00–2.02 Å, Te–Nb 1.8 per nm² at 3.04–3.17 Å", "structure": {"cell_A": [[-7.51, 0.0, 0.0], [0.0, -14.767, 0.0], [0.0, 0.0, 53.76]], "symbols": "O Nb O O O Al Al O O O O Nb Nb O O O O Al Al O O O O Nb Nb O O O O Al Al O O O O Nb Nb O O O O Al Al O O O Nb O O Nb O O O Al Al O O O O Nb Nb O O O O Al Al O O O O Nb Nb O O O O Al Al O O O O Nb Nb O O O O Al Al O O O Nb O O Nb O O O Al Al O O O O Nb Nb O O O O Al Al O O O O Nb Nb O O O O Al Al O O O O Nb Nb O O O O Al Al O O O Nb O O Nb O O O Al Al O O O O Nb Nb O O O O Al Al O O O O Nb Nb O O O O Al Al O O O O Nb Nb O O O O Al Al O O O Nb O Mg Mg Te Te Mg Mg Te Te Mg Mg Te Te Mg Mg Te Te Mg Mg Te Te Mg Mg Te Te Mg Mg Te Te Mg Mg Te Te Mg Mg Te Te Mg Mg Te Te Mg Mg Te Te Mg Mg Te Te Mg Mg Te Te Mg Mg Te Te Mg Mg Te Te Mg Mg Te Te", "substrate_atoms": 192, "positions_from_the_learned_potential_A": [[-1.88, -2.27, 6.82], [-3.75, -2.35, 7.54], [-3.75, -3.89, 8.43], [-3.76, -1.01, 8.7], [-1.88, -5.72, 9.37], [-3.76, -5.31, 9.59], [-1.88, -7.33, 10.27], [-3.75, -7.01, 10.47], [-3.76, -4.44, 11.17], [-3.76, -1.55, 11.22], [-1.88, -6.41, 12.06], [-3.75, -2.96, 12.32], [-3.76, -6.31, 12.61], [-1.88, -2.88, 12.88], [-1.88, -0.34, 13.7], [-3.75, -4.83, 13.73], [-3.75, -2.32, 14.41], [-1.88, -1.95, 14.58], [-3.75, -4.02, 15.39], [-1.88, -3.65, 15.57], [-1.88, -1.15, 16.24], [-3.75, -5.63, 16.27], [-3.75, -3.09, 17.1], [-3.75, -7.04, 17.37], [-1.88, -2.98, 17.65], [-1.88, -6.92, 17.92], [-1.88, -4.39, 18.75], [-1.88, -1.49, 18.78], [-3.75, -6.37, 19.46], [-1.88, -6.0, 19.63], [-1.88, -0.68, 20.44], [-3.75, -0.31, 20.62], [-1.88, -5.19, 21.29], [-1.88, -2.29, 21.32], [-3.76, -7.14, 22.15], [-1.87, -3.7, 22.41], [-1.87, -7.05, 22.7], [-3.75, -3.62, 22.96], [-3.76, -1.1, 23.76], [-1.86, -5.57, 23.85], [-1.87, -3.0, 24.58], [-3.76, -2.71, 24.71], [-1.89, -4.69, 25.42], [-3.78, -4.33, 25.63], [-3.76, -1.68, 26.25], [-1.95, -6.12, 26.56], [-3.62, -0.34, 27.38], [-1.8, -0.4, 28.04], [-7.51, -9.66, 6.82], [-1.88, -9.73, 7.54], [-1.88, -11.27, 8.43], [-1.88, -8.4, 8.7], [-7.51, -13.1, 9.37], [-1.88, -12.7, 9.59], [-7.51, -14.71, 10.27], [-1.88, -14.39, 10.47], [-1.88, -11.83, 11.17], [-1.88, -8.93, 11.22], [-0.0, -13.79, 12.06], [-1.88, -10.35, 12.32], [-1.88, -13.7, 12.61], [-0.0, -10.26, 12.88], [0.0, -7.73, 13.7], [-1.88, -12.21, 13.73], [-1.88, -9.71, 14.41], [-7.51, -9.34, 14.58], [-1.88, -11.4, 15.39], [0.0, -11.04, 15.57], [0.0, -8.53, 16.24], [-1.88, -13.01, 16.27], [-1.88, -10.48, 17.1], [-1.88, -14.43, 17.37], [-7.51, -10.36, 17.65], [0.0, -14.31, 17.92], [0.0, -11.77, 18.75], [0.0, -8.87, 18.78], [-1.88, -13.75, 19.46], [-7.51, -13.38, 19.63], [-0.0, -8.06, 20.44], [-1.88, -7.7, 20.62], [0.0, -12.57, 21.29], [0.0, -9.67, 21.32], [-1.87, -14.52, 22.15], [-7.51, -11.09, 22.41], [-0.0, -14.44, 22.72], [-1.87, -11.0, 22.97], [-1.85, -8.48, 23.77], [-7.5, -12.96, 23.87], [-7.51, -10.37, 24.59], [-1.89, -10.09, 24.72], [-7.49, -12.07, 25.45], [-1.87, -11.69, 25.65], [-2.22, -9.0, 26.22], [-7.41, -13.47, 26.67], [-2.03, -7.7, 27.39], [-0.19, -7.97, 27.86], [-5.63, -2.27, 6.82], [-7.51, -2.35, 7.54], [-7.51, -3.89, 8.43], [-0.0, -1.01, 8.7], [-5.63, -5.72, 9.37], [-0.0, -5.31, 9.59], [-5.63, -7.33, 10.27], [-7.51, -7.01, 10.47], [-0.0, -4.44, 11.17], [-0.0, -1.55, 11.22], [-5.63, -6.41, 12.06], [-7.51, -2.96, 12.32], [-0.0, -6.31, 12.61], [-5.63, -2.88, 12.88], [-5.63, -0.34, 13.7], [-0.0, -4.83, 13.73], [-0.0, -2.32, 14.41], [-5.63, -1.95, 14.58], [-0.0, -4.02, 15.39], [-5.63, -3.65, 15.57], [-5.63, -1.15, 16.24], [-0.0, -5.63, 16.27], [-0.0, -3.09, 17.1], [-0.0, -7.04, 17.37], [-5.63, -2.98, 17.65], [-5.63, -6.92, 17.92], [-5.63, -4.39, 18.75], [-5.63, -1.49, 18.78], [0.0, -6.37, 19.46], [-5.63, -6.0, 19.63], [-5.63, -0.68, 20.44], [0.0, -0.31, 20.62], [-5.63, -5.19, 21.29], [-5.63, -2.29, 21.32], [-7.5, -7.13, 22.14], [-5.64, -3.7, 22.41], [-5.63, -7.06, 22.71], [-0.0, -3.6, 22.97], [-0.01, -1.06, 23.85], [-5.65, -5.59, 23.86], [-5.64, -3.02, 24.54], [-7.49, -2.66, 24.8], [-5.64, -4.71, 25.44], [-0.0, -4.29, 25.68], [-7.31, -1.58, 26.42], [-5.7, -6.12, 26.66], [-7.41, -0.23, 27.58], [-5.35, -0.33, 28.35], [-3.75, -9.66, 6.82], [-5.63, -9.73, 7.54], [-5.63, -11.27, 8.43], [-5.64, -8.4, 8.7], [-3.75, -13.1, 9.37], [-5.63, -12.7, 9.59], [-3.75, -14.71, 10.27], [-5.63, -14.39, 10.47], [-5.63, -11.83, 11.17], [-5.63, -8.93, 11.22], [-3.76, -13.79, 12.06], [-5.63, -10.35, 12.32], [-5.63, -13.7, 12.61], [-3.76, -10.26, 12.88], [-3.75, -7.73, 13.7], [-5.63, -12.21, 13.73], [-5.63, -9.71, 14.41], [-3.75, -9.34, 14.58], [-5.63, -11.4, 15.39], [-3.75, -11.04, 15.57], [-3.75, -8.53, 16.24], [-5.63, -13.01, 16.27], [-5.63, -10.48, 17.1], [-5.63, -14.43, 17.37], [-3.75, -10.36, 17.65], [-3.75, -14.31, 17.92], [-3.75, -11.77, 18.75], [-3.75, -8.87, 18.78], [-5.63, -13.75, 19.46], [-3.75, -13.38, 19.63], [-3.75, -8.06, 20.44], [-5.63, -7.7, 20.62], [-3.75, -12.57, 21.29], [-3.75, -9.67, 21.32], [-5.64, -14.52, 22.15], [-3.76, -11.09, 22.41], [-3.76, -14.44, 22.69], [-5.64, -10.99, 22.97], [-5.63, -8.46, 23.82], [-3.76, -12.96, 23.84], [-3.76, -10.42, 24.51], [-5.62, -10.06, 24.77], [-3.75, -12.1, 25.42], [-5.62, -11.66, 25.66], [-5.52, -8.98, 26.38], [-3.72, -13.54, 26.51], [-5.77, -7.66, 27.54], [-3.79, -7.64, 28.41], [-2.67, -11.75, 46.23], [-1.04, -8.06, 46.23], [-3.36, -6.88, 46.94], [-0.34, -10.57, 46.94], [-6.89, -11.33, 44.46], [-4.33, -7.64, 44.47], [-6.96, -6.75, 44.38], [-4.25, -10.45, 44.38], [-3.12, -11.39, 42.04], [-0.58, -7.7, 42.04], [-3.18, -6.78, 42.04], [-0.53, -10.47, 42.04], [-6.88, -11.39, 39.69], [-4.34, -7.7, 39.69], [-6.93, -6.78, 39.69], [-4.29, -10.47, 39.69], [-3.12, -11.39, 37.34], [-0.58, -7.7, 37.34], [-3.18, -6.78, 37.34], [-0.53, -10.47, 37.34], [-6.81, -11.38, 35.05], [-4.22, -7.71, 34.93], [-6.81, -6.76, 35.08], [-4.21, -10.48, 34.95], [-3.1, -11.48, 32.55], [-0.39, -7.68, 32.72], [-2.97, -6.75, 32.62], [-0.52, -10.44, 32.76], [-6.38, -11.53, 30.88], [-4.07, -7.94, 30.36], [-6.59, -6.78, 30.47], [-3.99, -10.68, 30.07], [-2.67, -4.37, 46.23], [-1.04, -0.68, 46.23], [-3.36, -14.26, 46.94], [-0.34, -3.19, 46.94], [-6.89, -3.94, 44.46], [-4.33, -0.25, 44.47], [-6.96, -14.14, 44.38], [-4.25, -3.06, 44.38], [-3.12, -4.01, 42.04], [-0.58, -0.32, 42.04], [-3.18, -14.16, 42.04], [-0.53, -3.09, 42.04], [-6.88, -4.01, 39.69], [-4.34, -0.32, 39.69], [-6.93, -14.16, 39.69], [-4.29, -3.09, 39.69], [-3.12, -4.01, 37.34], [-0.58, -0.32, 37.34], [-3.18, -14.16, 37.34], [-0.53, -3.09, 37.34], [-6.78, -3.99, 35.05], [-4.43, -0.33, 35.01], [-7.03, -14.14, 35.01], [-4.18, -3.1, 34.94], [-2.99, -3.94, 32.5], [-0.92, -0.31, 32.78], [-3.53, -14.23, 32.55], [-0.39, -3.04, 32.69], [-6.18, -4.16, 30.86], [-5.09, -0.55, 30.34], [-7.47, -13.98, 30.48], [-3.91, -3.03, 30.06]], "relaxed_positions_A": [[-1.88, -2.27, 6.82], [-3.75, -2.35, 7.54], [-3.75, -3.89, 8.43], [-3.76, -1.01, 8.7], [-1.88, -5.72, 9.37], [-3.76, -5.31, 9.59], [-1.88, -7.33, 10.27], [-3.75, -7.01, 10.47], [-3.76, -4.44, 11.17], [-3.76, -1.55, 11.22], [-1.88, -6.41, 12.06], [-3.75, -2.96, 12.32], [-3.76, -6.31, 12.61], [-1.88, -2.88, 12.88], [-1.88, -0.34, 13.7], [-3.75, -4.83, 13.73], [-3.75, -2.32, 14.41], [-1.88, -1.95, 14.58], [-3.75, -4.02, 15.39], [-1.88, -3.65, 15.57], [-1.88, -1.15, 16.24], [-3.75, -5.63, 16.27], [-3.75, -3.09, 17.1], [-3.75, -7.04, 17.37], [-1.88, -2.98, 17.65], [-1.88, -6.92, 17.92], [-1.88, -4.39, 18.75], [-1.88, -1.49, 18.78], [-3.75, -6.37, 19.46], [-1.88, -6.0, 19.63], [-1.88, -0.68, 20.44], [-3.75, -0.31, 20.62], [-1.88, -5.19, 21.29], [-1.88, -2.29, 21.32], [-3.76, -7.14, 22.15], [-1.87, -3.7, 22.42], [-1.87, -7.03, 22.69], [-3.75, -3.6, 22.96], [-3.75, -1.09, 23.76], [-1.86, -5.55, 23.84], [-1.87, -2.99, 24.56], [-3.76, -2.7, 24.71], [-1.89, -4.68, 25.43], [-3.77, -4.31, 25.63], [-3.77, -1.66, 26.25], [-1.96, -6.12, 26.55], [-3.63, -0.32, 27.38], [-1.8, -0.39, 28.03], [-7.51, -9.66, 6.82], [-1.88, -9.73, 7.54], [-1.88, -11.27, 8.43], [-1.88, -8.4, 8.7], [-7.51, -13.1, 9.37], [-1.88, -12.7, 9.59], [-7.51, -14.71, 10.27], [-1.88, -14.39, 10.47], [-1.88, -11.83, 11.17], [-1.88, -8.93, 11.22], [-0.0, -13.79, 12.06], [-1.88, -10.35, 12.32], [-1.88, -13.7, 12.61], [-0.0, -10.26, 12.88], [0.0, -7.73, 13.7], [-1.88, -12.21, 13.73], [-1.88, -9.71, 14.41], [-7.51, -9.34, 14.58], [-1.88, -11.4, 15.39], [0.0, -11.04, 15.57], [0.0, -8.53, 16.24], [-1.88, -13.01, 16.27], [-1.88, -10.48, 17.1], [-1.88, -14.43, 17.37], [-7.51, -10.36, 17.65], [0.0, -14.31, 17.92], [0.0, -11.77, 18.75], [0.0, -8.87, 18.78], [-1.88, -13.75, 19.46], [-7.51, -13.38, 19.63], [0.0, -8.06, 20.44], [-1.88, -7.7, 20.62], [0.0, -12.57, 21.29], [0.0, -9.67, 21.32], [-1.87, -14.52, 22.15], [-7.51, -11.09, 22.42], [-0.0, -14.42, 22.71], [-1.87, -10.98, 22.96], [-1.85, -8.46, 23.76], [-7.5, -12.94, 23.86], [-7.51, -10.36, 24.57], [-1.89, -10.07, 24.72], [-7.5, -12.06, 25.44], [-1.87, -11.67, 25.65], [-2.2, -9.0, 26.23], [-7.41, -13.46, 26.65], [-2.01, -7.69, 27.39], [-0.18, -7.94, 27.86], [-5.63, -2.27, 6.82], [-7.51, -2.35, 7.54], [-7.51, -3.89, 8.43], [-0.0, -1.01, 8.7], [-5.63, -5.72, 9.37], [-0.0, -5.31, 9.59], [-5.63, -7.33, 10.27], [-7.51, -7.01, 10.47], [-0.0, -4.44, 11.17], [-0.0, -1.55, 11.22], [-5.63, -6.41, 12.06], [-7.51, -2.96, 12.32], [-0.0, -6.31, 12.61], [-5.63, -2.88, 12.88], [-5.63, -0.34, 13.7], [0.0, -4.83, 13.73], [0.0, -2.32, 14.41], [-5.63, -1.95, 14.58], [0.0, -4.02, 15.39], [-5.63, -3.65, 15.57], [-5.63, -1.15, 16.24], [0.0, -5.63, 16.27], [0.0, -3.09, 17.1], [0.0, -7.04, 17.37], [-5.63, -2.98, 17.65], [-5.63, -6.92, 17.92], [-5.63, -4.39, 18.75], [-5.63, -1.49, 18.78], [0.0, -6.37, 19.46], [-5.63, -6.0, 19.63], [-5.63, -0.68, 20.44], [0.0, -0.31, 20.62], [-5.63, -5.19, 21.29], [-5.63, -2.29, 21.32], [-7.51, -7.14, 22.14], [-5.64, -3.7, 22.42], [-5.63, -7.04, 22.7], [-0.0, -3.58, 22.97], [-0.01, -1.05, 23.84], [-5.65, -5.57, 23.86], [-5.64, -3.0, 24.53], [-7.49, -2.64, 24.8], [-5.64, -4.7, 25.44], [-0.0, -4.28, 25.68], [-7.31, -1.58, 26.42], [-5.68, -6.11, 26.65], [-7.41, -0.22, 27.57], [-5.37, -0.33, 28.34], [-3.75, -9.66, 6.82], [-5.63, -9.73, 7.54], [-5.63, -11.27, 8.43], [-5.64, -8.4, 8.7], [-3.75, -13.1, 9.37], [-5.63, -12.7, 9.59], [-3.75, -14.71, 10.27], [-5.63, -14.39, 10.47], [-5.63, -11.83, 11.17], [-5.63, -8.93, 11.22], [-3.76, -13.79, 12.06], [-5.63, -10.35, 12.32], [-5.63, -13.7, 12.61], [-3.76, -10.26, 12.88], [-3.75, -7.73, 13.7], [-5.63, -12.21, 13.73], [-5.63, -9.71, 14.41], [-3.75, -9.34, 14.58], [-5.63, -11.4, 15.39], [-3.75, -11.04, 15.57], [-3.75, -8.53, 16.24], [-5.63, -13.01, 16.27], [-5.63, -10.48, 17.1], [-5.63, -14.43, 17.37], [-3.75, -10.36, 17.65], [-3.75, -14.31, 17.92], [-3.75, -11.77, 18.75], [-3.75, -8.87, 18.78], [-5.63, -13.75, 19.46], [-3.75, -13.38, 19.63], [-3.75, -8.06, 20.44], [-5.63, -7.7, 20.62], [-3.75, -12.57, 21.29], [-3.75, -9.67, 21.32], [-5.64, -14.53, 22.15], [-3.76, -11.09, 22.42], [-3.76, -14.42, 22.69], [-5.64, -10.97, 22.96], [-5.64, -8.45, 23.81], [-3.76, -12.94, 23.83], [-3.76, -10.4, 24.5], [-5.62, -10.04, 24.77], [-3.75, -12.08, 25.42], [-5.62, -11.65, 25.66], [-5.52, -8.96, 26.37], [-3.73, -13.53, 26.51], [-5.76, -7.65, 27.53], [-3.79, -7.65, 28.39], [-2.66, -11.75, 46.24], [-1.03, -8.07, 46.24], [-3.35, -6.88, 46.95], [-0.33, -10.58, 46.95], [-6.88, -11.33, 44.47], [-4.32, -7.64, 44.48], [-6.95, -6.76, 44.39], [-4.24, -10.45, 44.39], [-3.11, -11.4, 42.05], [-0.58, -7.71, 42.05], [-3.17, -6.79, 42.05], [-0.52, -10.48, 42.05], [-6.87, -11.4, 39.7], [-4.33, -7.71, 39.7], [-6.92, -6.79, 39.7], [-4.28, -10.48, 39.7], [-3.11, -11.4, 37.35], [-0.58, -7.71, 37.35], [-3.17, -6.79, 37.35], [-0.52, -10.48, 37.35], [-6.8, -11.38, 35.05], [-4.21, -7.71, 34.94], [-6.81, -6.76, 35.08], [-4.19, -10.5, 34.94], [-3.09, -11.48, 32.53], [-0.4, -7.69, 32.73], [-2.98, -6.76, 32.61], [-0.49, -10.46, 32.73], [-6.37, -11.56, 30.82], [-4.06, -7.99, 30.34], [-6.59, -6.82, 30.48], [-3.96, -10.74, 30.02], [-2.66, -4.37, 46.24], [-1.03, -0.68, 46.24], [-3.35, -14.27, 46.95], [-0.33, -3.2, 46.95], [-6.88, -3.95, 44.47], [-4.32, -0.26, 44.48], [-6.95, -14.14, 44.39], [-4.24, -3.07, 44.39], [-3.11, -4.02, 42.05], [-0.58, -0.32, 42.05], [-3.17, -14.17, 42.05], [-0.52, -3.09, 42.05], [-6.87, -4.02, 39.7], [-4.33, -0.32, 39.7], [-6.92, -14.17, 39.7], [-4.28, -3.09, 39.7], [-3.11, -4.02, 37.35], [-0.58, -0.32, 37.35], [-3.17, -14.17, 37.35], [-0.52, -3.09, 37.35], [-6.78, -3.99, 35.04], [-4.44, -0.33, 35.03], [-7.05, -14.15, 35.0], [-4.16, -3.11, 34.93], [-3.0, -3.94, 32.48], [-0.93, -0.32, 32.77], [-3.55, -14.25, 32.55], [-0.38, -3.05, 32.66], [-6.23, -4.18, 30.78], [-5.12, -0.55, 30.33], [-7.51, -13.99, 30.45], [-3.94, -3.05, 30.01]], "largest_force_eV_per_A": 0.05}, "notes_on_the_results": {"warnings": ["AlNbO₄'s bare levels, and so the dipole, are those of its partly filled plane, and may be far from a real surface's. So may the line-up, where the crystals hardly bond."]}, "run_times": ["structure search with the learned potential PET-MAD and D3 (256 atoms): 764 s on 16 vCPUs (AMD EPYC).", "r²SCAN+rVV10 potentials and edges of a bulk crystal in our DFT code, 2 runs (4 to 12 atoms): 6 to 13 s each on 16 vCPUs (AMD EPYC).", "HSE06 band edges of a bulk crystal in our DFT code, 2 runs (4 to 12 atoms): 10 to 11 s each on 16 vCPUs (AMD EPYC).", "r²SCAN+rVV10 relaxation of a slab in our DFT code, 3 runs (64 to 256 atoms): 62 to 844 s each on 16 vCPUs (Intel Xeon).", "r²SCAN+rVV10 single point of a slab in our DFT code, 3 runs (64 to 256 atoms): 66 to 352 s each on 16 vCPUs (Intel Xeon)."]}